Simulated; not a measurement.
{"series": "Adsorption of CF2 on H-ended Si", "what_changes": "the face", "about": "These values are gathered from the members' own records, and the series may have further members that aren't given here. A pair of members is compared in the methods that have both. The methods disagree on it if two put it in opposite orders, each by more than any stated margin, and it's otherwise too close to tell if one is within that margin. Signs are counted likewise. A percentage is null where the mean size is within the margin. Agreement between methods doesn't show that they're right.", "quantities": [{"quantity": "adsorption energy, in eV", "methods_and_checks": ["Plane-wave PAW DFT, with one adsorbate in a periodic slab's cell. A learned potential proposed the poses, r²SCAN+rVV10 relaxed the best, and the other functionals took its lowest structure, which they relaxed again on metals and left as it was elsewhere, so another form may be lower in them. Each value is for the lowest structure found in which the adsorbate stays whole, counted from the clean slab and the free adsorbate, and is negative for binding. A member that reacted in every start, or in effect in its lowest structure, is missing. Reactions weren't searched for and no barrier was calculated, so a member with no remark on a lower product may be only metastable too. Members can also differ in their cell, as each one's coverage shows, and unlike surfaces in their slab's thickness and in how fully they're ended."], "members": [{"member": "Si(100)-(2×1), with one H on each dimer atom", "note": "0.8 per nm²; no bond to the surface; the search also met a lower product of a reaction, at -2.75 eV in r²SCAN+rVV10; its class is unchecked against measurements", "r²SCAN+rVV10": -0.2, "rev-vdW-DF2": -0.16, "RPBE-D3": -0.09, "HSE06-D3": -0.18, "ωB97M-V": -0.22}, {"member": "Si(110), with one H on each top Si atom", "note": "0.8 per nm²; C bonded to the surface's Si at 1.78 Å, with 1 Si–Si bond of the slab opened, in effect an addition, in which a Si–Si bond has opened and an H of the slab has moved to another atom; the search also met a lower product of a reaction, at -2.66 eV in r²SCAN+rVV10; its class is unchecked against measurements", "r²SCAN+rVV10": -0.28, "rev-vdW-DF2": -0.3, "RPBE-D3": -0.18, "HSE06-D3": -0.16, "ωB97M-V": 0.1}, {"member": "Si(111), with one H on each top Si atom", "note": "0.9 per nm²; no bond to the surface; the search also met a lower product of a reaction, at -2.75 eV in r²SCAN+rVV10; its class is unchecked against measurements", "r²SCAN+rVV10": -0.12, "rev-vdW-DF2": -0.11, "RPBE-D3": -0.07, "HSE06-D3": -0.12, "ωB97M-V": -0.12}], "agreement": {"margin": 0.05, "all methods": {"on_each_member's_sign": {"agree": 2, "disagree": 1}, "on_each_pair's_order": {"agree": 0, "disagree": 2, "too_close_to_tell": 1}}, "rev-vdW-DF2 against r²SCAN+rVV10": {"on_each_member's_sign": {"agree": 3, "disagree": 0}, "on_each_pair's_order": {"agree": 2, "disagree": 0, "too_close_to_tell": 1}, "mean_difference": 0.01, "mean_absolute_difference_as_percent_of_the_mean_size": 11.7, "mean_absolute_difference_in_changes_between_members_as_percent_of_their_mean_size": 37.5}, "RPBE-D3 against r²SCAN+rVV10": {"on_each_member's_sign": {"agree": 3, "disagree": 0}, "on_each_pair's_order": {"agree": 2, "disagree": 0, "too_close_to_tell": 1}, "mean_difference": 0.0867, "mean_absolute_difference_as_percent_of_the_mean_size": 43.3, "mean_absolute_difference_in_changes_between_members_as_percent_of_their_mean_size": 37.5}, "HSE06-D3 against r²SCAN+rVV10": {"on_each_member's_sign": {"agree": 3, "disagree": 0}, "on_each_pair's_order": {"agree": 1, "disagree": 0, "too_close_to_tell": 2}, "mean_difference": 0.0467, "mean_absolute_difference_as_percent_of_the_mean_size": 23.3, "mean_absolute_difference_in_changes_between_members_as_percent_of_their_mean_size": 75.0}, "ωB97M-V against r²SCAN+rVV10": {"on_each_member's_sign": {"agree": 2, "disagree": 1}, "on_each_pair's_order": {"agree": 1, "disagree": 2}, "mean_difference": 0.12, "mean_absolute_difference_as_percent_of_the_mean_size": 66.7, "mean_absolute_difference_in_changes_between_members_as_percent_of_their_mean_size": 250.0}}}]}